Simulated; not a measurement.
{"material": "P-3m1 CaMg₂Bi₂(0001) on Fd-3m ZnAl₂O₄(100)", "family": "junctions of semiconductors and insulators", "design": {"substrate": "ZnAl2O4", "film": "CaMg2Bi2", "fit": 1}, "method": "One abrupt interface between two stoichiometric slabs in vacuum, at 0 K, with the film strained to the substrate. Indices are on the axes of each space group's standard setting. Each crystal was relaxed beforehand in r²SCAN+rVV10 in VASP. The learned potential PET-MAD ranked its faces and endings, and with D3 chose the arrangement, and but for magnetic metals and some other magnets set the film's thinning and inner displacements and each slab's far face, which DFT holds as they are. r²SCAN+rVV10 in our DFT code (PAW, 480 eV, dipole correction) relaxed up to 6 Å on each side of the interface, and the same atoms of each slab alone, for up to three pairs of endings. The values are those of the pair with the highest work of separation less the cost of its two cuts, which is the potential's less what the bare slabs gain in DFT. Band edges are those of the unstrained bulk crystals in HSE06, plus any spin–orbit shift, lined up by the atoms' potentials in each slab's middle, and followed to the interface along any field there. The spin–orbit shifts of CaMg₂Bi₂ are HSE06's own, on that build. They're how far the whole zone's edges move, against the mean potential, when the coupling is turned on. The spin–orbit shifts of ZnAl₂O₄ are from r²SCAN in VASP.", "check_against_measurements": {"summary": "The valence offsets were compared with published measurements on 103 pairs, whatever face was measured, and the conduction offsets on 40, many of them derived from measured gaps. They were 0.91 and 0.93 eV off (root mean square). Half of the valence offsets were within 0.38 eV, but 19 missed by over 1 eV, and the worst by 3.9 eV. Sorted afterwards, those with a face that is said to be made neutral by a partly filled plane, or with a warning of a field, did no better than predicting no change, and those with a gap of over 6 eV were about 1.2 eV off. The work and the dipole are unchecked. About a fifth of the library was added after this comparison: most of its magnets, ordered alloys and semimetals, every crystal of over 24 atoms, and those with Pr, Nd or a noble gas.", "properties": {"valence offset": {"bar": "missed, with a mean error in a change of 0.92 eV, against a bar of 0.35 and 1.76 for predicting no change", "least_change_taken_as_resolved": "0.95 eV"}, "conduction offset": {"bar": "missed, with a mean error in a change of 0.70 eV, against a bar of 0.35 and 1.42 for predicting no change", "least_change_taken_as_resolved": "0.95 eV"}}}, "known_limit": "Our DFT code often warns that a k-mesh, which is shifted off Γ, lacks the crystal's symmetry. For 107 bulk crystals with that warning, the HSE06 gaps were within 0.1 eV of VASP's. Its effect on the slabs is untested.", "warnings": ["Nothing tests how far the two crystals would react in time, or whether this interface could be grown. Other faces, endings or oxygen contents can give very different values."], "caution": "Some of these results are doubtful; see the notes after them.", "substrate": {"formula": "ZnAl2O4", "space_group": "Fd-3m", "lattice_lengths_A": [8.061, 8.061, 8.061], "face": "(100)", "cells_in_the_ending": 1, "outer_planes_before_relaxing": "AlO₂, Zn at 1.1 Å, Al₂O₄ at 2.1 Å (the cut goes through a plane of Al₂O₄, and leaves it partly filled, with AlO₂)", "on_the_relaxed_bare_face": "each element's outermost atom lies at a depth of 0.0 Å for O, 0.5 Å for Al and 0.6 Å for Zn", "hse06_gap_eV": 6.04, "r2scan_rvv10_gap_without_spin_orbit_coupling_eV": 4.76, "spin_orbit_coupling_included": true, "bare_ionisation_energy_eV": null, "bare_electron_affinity_eV": null}, "film": {"formula": "CaMg2Bi2", "space_group": "P-3m1", "lattice_lengths_A": [4.734, 4.734, 7.651], "face": "(0001)", "cells_in_the_ending": 1, "outer_planes_before_relaxing": "Mg, Bi at 1.0 Å, Ca at 2.8 Å", "on_the_relaxed_bare_face": "each element's outermost atom lies at a depth of 0.0 Å for Mg, 0.6 Å for Bi and 2.6 Å for Ca", "note": "The lattice lengths are the unstrained crystal's, and the bare levels the strained film's.", "hse06_gap_eV": 0.5, "r2scan_rvv10_gap_without_spin_orbit_coupling_eV": 1.05, "spin_orbit_coupling_included": true, "bare_ionisation_energy_eV": 3.23, "bare_electron_affinity_eV": 2.73}, "fit": "5 cells of CaMg₂Bi₂(0001) on 3 of ZnAl₂O₄(100), with [1-100] along [001], in 97.5 Å² and 264 atoms; the film is strained by +2.2% and −1.7% in the plane and +0.0% along its normal", "values": {"valence_offset_eV": null, "conduction_offset_eV": null, "work_of_separation_J_per_m2": null, "shortest_distance_across_A": null, "interface_dipole_eV": null, "alignment": null}, "standard_errors": {}, "definitions": {"valence_offset_eV": "The film's valence edge less the substrate's.", "conduction_offset_eV": "The film's conduction edge less the substrate's.", "work_of_separation_J_per_m2": "The energy to part the interface into two relaxed slabs, with the film still strained.", "shortest_distance_across_A": "The shortest distance between an atom of the substrate and one of the film.", "interface_dipole_eV": "How far joining raises the film's levels against the substrate's, from where a common vacuum level puts them."}, "search": ["ZnAl₂O₄ ends, before relaxing and in one cell of its face, in AlO₂, Zn at 1.1 Å, Al₂O₄ at 2.1 Å (the cut goes through a plane of Al₂O₄, and leaves it partly filled, with AlO₂)", "CaMg₂Bi₂ ends, before relaxing and in one cell of its face, in Mg, Bi at 1.0 Å, Ca at 2.8 Å"], "other_endings": null, "bonding": null, "structure": {"cell_A": [[5.7, 5.7, 0.0], [-11.4, 5.7, 0.0], [0.0, 0.0, 56.0]], "symbols": "O Al O Zn O O Al Al O O Zn O O Al Al O O Zn O O Al Al O O Zn O O Al Al O O Zn O O Al Al O O Zn O O Al Al O O Zn O O Al Al O O Zn O O Al Al O O Zn O Al O O Al O Zn O O Al Al O O Zn O O Al Al O O Zn O O Al Al O O Zn O O Al Al O O Zn O O Al Al O O Zn O O Al Al O O Zn O O Al Al O O Zn O O Al Al O O Zn O Al O O Al O Zn O O Al Al O O Zn O O Al Al O O Zn O O Al Al O O Zn O O Al Al O O Zn O O Al Al O O Zn O O Al Al O O Zn O O Al Al O O Zn O O Al Al O O Zn O Al O Mg Bi Ca Bi Mg Mg Bi Ca Bi Mg Mg Bi Ca Bi Mg Mg Bi Ca Bi Mg Mg Bi Ca Bi Mg Mg Bi Ca Bi Mg Mg Bi Ca Bi Mg Mg Bi Ca Bi Mg Mg Bi Ca Bi Mg Mg Bi Ca Bi Mg Mg Bi Ca Bi Mg Mg Bi Ca Bi Mg Mg Bi Ca Bi Mg Mg Bi Ca Bi Mg Mg Bi Ca Bi Mg", "substrate_atoms": 189, "positions_from_the_learned_potential_A": [[-4.48, 8.98, 7.55], [-5.81, 9.79, 8.13], [-7.2, 5.04, 8.04], [-3.33, 8.6, 8.94], [-5.75, 6.84, 9.84], [-5.63, 10.07, 9.91], [-1.51, 5.67, 9.76], [-4.38, 5.71, 10.19], [-8.67, 4.43, 10.13], [-2.94, 6.97, 9.97], [-5.71, 8.4, 10.97], [-4.13, 5.73, 11.98], [-1.62, 5.71, 11.83], [-2.83, 7.13, 12.0], [-8.55, 4.28, 12.0], [-1.59, 8.55, 12.1], [-4.12, 8.54, 12.1], [-5.78, 5.7, 13.01], [-2.85, 9.81, 13.9], [-2.85, 7.29, 13.9], [-4.28, 8.55, 14.01], [-1.42, 8.55, 14.01], [-5.7, 7.29, 14.12], [-5.7, 9.81, 14.12], [-2.85, 5.7, 15.02], [-1.26, 8.55, 15.91], [-4.44, 8.55, 15.91], [-5.7, 9.98, 16.02], [-5.7, 7.12, 16.02], [-4.44, 5.7, 16.14], [-1.26, 5.7, 16.14], [-2.85, 8.55, 17.03], [-5.7, 6.96, 17.93], [-5.7, 10.14, 17.93], [-1.42, 5.7, 18.04], [-4.28, 5.7, 18.04], [-8.55, 4.44, 18.15], [-2.85, 6.96, 18.15], [-5.7, 8.55, 19.05], [-4.11, 5.7, 19.94], [-1.59, 5.7, 19.94], [-2.85, 7.12, 20.06], [-2.85, 9.98, 20.06], [-1.59, 8.55, 20.17], [-4.11, 8.55, 20.17], [-5.71, 5.64, 21.02], [-2.85, 9.81, 21.98], [-2.84, 7.28, 21.97], [-4.27, 8.55, 22.05], [-1.43, 8.57, 22.04], [-5.71, 7.27, 22.08], [-5.68, 9.78, 22.22], [-2.84, 5.67, 23.1], [-1.25, 8.46, 24.04], [-4.43, 8.4, 23.97], [-5.71, 9.92, 24.15], [-5.76, 7.03, 23.86], [-4.46, 5.76, 24.31], [-1.16, 5.75, 24.03], [-2.84, 7.81, 24.92], [-5.49, 9.79, 25.96], [-10.34, 5.62, 26.16], [-2.79, 6.43, 26.22], [1.22, 3.28, 7.55], [-0.11, 4.09, 8.13], [4.2, 5.04, 8.04], [2.37, 2.9, 8.94], [-0.05, 1.14, 9.84], [0.07, 4.37, 9.91], [-7.21, 5.67, 9.76], [-10.08, 5.71, 10.19], [2.73, 4.43, 10.13], [-8.64, 6.97, 9.97], [-0.01, 2.7, 10.97], [-9.83, 5.73, 11.98], [-7.32, 5.71, 11.83], [-8.53, 7.13, 12.0], [2.85, 4.28, 12.0], [-7.29, 8.55, 12.1], [1.58, 2.84, 12.1], [5.62, 5.7, 13.01], [2.85, 4.11, 13.9], [-8.55, 7.29, 13.9], [1.42, 2.85, 14.01], [-7.12, 8.55, 14.01], [0.0, 1.59, 14.12], [-0.0, 4.11, 14.12], [-8.55, 5.7, 15.02], [-6.96, 8.55, 15.91], [1.26, 2.85, 15.91], [-0.0, 4.28, 16.02], [-0.0, 1.42, 16.02], [-10.14, 5.7, 16.14], [-6.96, 5.7, 16.14], [2.85, 2.85, 17.03], [-0.0, 1.26, 17.93], [-0.0, 4.44, 17.93], [-7.12, 5.7, 18.04], [-9.98, 5.7, 18.04], [2.85, 4.44, 18.15], [-8.55, 6.96, 18.15], [0.0, 2.85, 19.05], [-9.81, 5.7, 19.94], [-7.29, 5.7, 19.94], [-8.55, 7.12, 20.06], [2.85, 4.28, 20.06], [-7.29, 8.55, 20.17], [1.59, 2.85, 20.17], [-5.69, 11.39, 21.09], [2.86, 4.11, 21.96], [-8.55, 7.27, 21.97], [1.44, 2.84, 22.09], [-7.13, 8.55, 22.04], [0.02, 1.58, 22.24], [0.0, 4.09, 22.2], [-8.51, 5.69, 23.14], [-6.97, 8.46, 24.0], [1.3, 2.9, 24.03], [-0.05, 4.31, 24.12], [0.01, 1.38, 24.17], [-10.06, 5.65, 24.31], [-6.91, 5.69, 24.19], [2.92, 3.01, 25.17], [0.09, 4.58, 26.05], [1.66, 5.47, 25.92], [0.2, 1.43, 26.01], [-4.48, 3.28, 7.55], [-5.81, 4.09, 8.13], [-1.5, 5.04, 8.04], [-3.33, 2.9, 8.94], [-0.05, 6.84, 9.84], [-5.63, 4.37, 9.91], [4.19, 5.67, 9.76], [1.32, 5.71, 10.19], [-2.97, 4.43, 10.13], [2.76, 6.97, 9.97], [-0.01, 8.4, 10.97], [1.57, 5.73, 11.98], [4.08, 5.71, 11.83], [-2.83, 1.43, 12.0], [-2.85, 4.28, 12.0], [-1.59, 2.85, 12.1], [-4.12, 2.84, 12.1], [-0.08, 5.7, 13.01], [-2.85, 4.11, 13.9], [-2.85, 1.59, 13.9], [-4.28, 2.85, 14.01], [-1.42, 2.85, 14.01], [0.0, 7.29, 14.12], [-5.7, 4.11, 14.12], [2.85, 5.7, 15.02], [-1.26, 2.85, 15.91], [-4.44, 2.85, 15.91], [-5.7, 4.28, 16.02], [0.0, 7.12, 16.02], [1.26, 5.7, 16.14], [4.44, 5.7, 16.14], [-2.85, 2.85, 17.03], [0.0, 6.96, 17.93], [-5.7, 4.44, 17.93], [4.28, 5.7, 18.04], [1.42, 5.7, 18.04], [-2.85, 4.44, 18.15], [2.85, 6.96, 18.15], [0.0, 8.55, 19.05], [1.59, 5.7, 19.94], [4.11, 5.7, 19.94], [2.85, 7.12, 20.06], [-2.85, 4.28, 20.06], [-1.59, 2.85, 20.17], [-4.11, 2.85, 20.17], [-0.0, 5.64, 21.03], [-2.85, 4.12, 21.97], [-2.84, 1.6, 21.97], [-4.27, 2.89, 22.04], [-1.41, 2.84, 22.06], [0.01, 7.31, 22.05], [-5.71, 4.12, 22.24], [2.99, 5.69, 23.03], [-1.28, 2.86, 24.05], [-4.45, 2.79, 23.94], [-5.76, 4.25, 24.23], [0.03, 7.07, 23.83], [1.32, 5.71, 24.16], [4.51, 5.67, 24.15], [-2.84, 2.4, 24.98], [-5.45, 4.26, 26.06], [-4.35, 5.64, 26.2], [2.09, 7.09, 26.32], [-0.36, 7.68, 48.45], [2.28, 6.89, 47.84], [0.4, 5.0, 45.87], [-0.37, 7.66, 44.01], [2.27, 6.87, 43.02], [-0.36, 7.67, 41.05], [2.28, 6.89, 40.06], [0.38, 4.99, 38.21], [-0.37, 7.66, 36.36], [2.27, 6.87, 35.37], [-0.36, 7.67, 33.4], [2.32, 6.87, 32.41], [0.35, 4.98, 30.7], [-0.42, 7.5, 29.07], [2.23, 7.15, 28.21], [-9.48, 5.4, 48.45], [-6.84, 4.61, 47.84], [-3.02, 8.42, 45.87], [-9.49, 5.38, 44.01], [-6.85, 4.59, 43.02], [-9.48, 5.39, 41.05], [-6.84, 4.61, 40.06], [-3.04, 8.41, 38.21], [-9.49, 5.38, 36.36], [-6.85, 4.59, 35.37], [-9.48, 5.39, 33.4], [-6.88, 4.61, 32.44], [-3.07, 8.34, 30.5], [-9.29, 5.23, 28.6], [-6.56, 4.25, 27.68], [-4.92, 6.54, 48.45], [-2.28, 5.75, 47.84], [-4.16, 3.86, 45.87], [-4.93, 6.52, 44.01], [-2.29, 5.73, 43.02], [-4.92, 6.53, 41.05], [-2.28, 5.75, 40.06], [-4.18, 3.85, 38.21], [-4.93, 6.52, 36.36], [-2.29, 5.73, 35.37], [-4.92, 6.53, 33.4], [-2.3, 5.75, 32.48], [-4.27, 3.9, 30.67], [-4.99, 6.43, 28.78], [-1.33, 5.58, 27.15], [-1.5, 3.12, 48.45], [1.14, 2.33, 47.84], [-0.74, 0.44, 45.87], [-1.51, 3.1, 44.01], [1.13, 2.31, 43.02], [-1.5, 3.11, 41.05], [1.14, 2.33, 40.06], [-0.76, 0.43, 38.21], [-1.51, 3.1, 36.36], [1.13, 2.31, 35.37], [-1.5, 3.11, 33.4], [1.17, 2.33, 32.4], [-0.58, 0.52, 30.43], [-1.66, 3.3, 29.08], [0.32, 2.9, 27.19], [3.06, 4.26, 48.45], [-5.7, 9.17, 47.84], [-7.59, 7.28, 45.87], [3.05, 4.24, 44.01], [-5.71, 9.15, 43.02], [3.06, 4.25, 41.05], [-5.7, 9.17, 40.06], [-7.6, 7.27, 38.21], [3.05, 4.24, 36.36], [-5.71, 9.15, 35.37], [3.06, 4.25, 33.4], [-5.73, 9.18, 32.35], [-7.62, 7.19, 30.44], [2.96, 3.92, 27.83], [-5.57, 8.98, 27.68]], "relaxed_positions_A": [[-4.48, 8.98, 7.55], [-5.81, 9.79, 8.13], [-7.2, 5.04, 8.04], [-3.33, 8.6, 8.94], [-5.75, 6.84, 9.84], [-5.63, 10.07, 9.91], [-1.51, 5.67, 9.76], [-4.38, 5.71, 10.19], [-8.67, 4.43, 10.13], [-2.94, 6.97, 9.97], [-5.71, 8.4, 10.97], [-4.13, 5.73, 11.98], [-1.62, 5.71, 11.83], [-2.83, 7.13, 12.0], [-8.55, 4.28, 12.0], [-1.59, 8.55, 12.1], [-4.12, 8.54, 12.1], [-5.78, 5.7, 13.01], [-2.85, 9.81, 13.9], [-2.85, 7.29, 13.9], [-4.28, 8.55, 14.01], [-1.42, 8.55, 14.01], [-5.7, 7.29, 14.12], [-5.7, 9.81, 14.12], [-2.85, 5.7, 15.02], [-1.26, 8.55, 15.91], [-4.44, 8.55, 15.91], [-5.7, 9.98, 16.02], [-5.7, 7.12, 16.02], [-4.44, 5.7, 16.14], [-1.26, 5.7, 16.14], [-2.85, 8.55, 17.03], [-5.7, 6.96, 17.93], [-5.7, 10.14, 17.93], [-1.42, 5.7, 18.04], [-4.28, 5.7, 18.04], [-8.55, 4.44, 18.15], [-2.85, 6.96, 18.15], [-5.7, 8.55, 19.05], [-4.11, 5.7, 19.94], [-1.59, 5.7, 19.94], [-2.85, 7.12, 20.06], [-2.85, 9.98, 20.06], [-1.59, 8.55, 20.17], [-4.11, 8.55, 20.17], [-5.71, 5.64, 21.04], [-2.85, 9.81, 21.97], [-2.84, 7.27, 21.96], [-4.26, 8.54, 22.06], [-1.43, 8.57, 22.06], [-5.71, 7.27, 22.08], [-5.68, 9.78, 22.22], [-2.83, 5.67, 23.13], [-1.26, 8.47, 24.03], [-4.42, 8.4, 23.96], [-5.71, 9.92, 24.17], [-5.77, 7.03, 23.87], [-4.47, 5.75, 24.3], [-1.15, 5.75, 24.05], [-2.85, 7.85, 24.96], [-5.48, 9.79, 25.96], [-10.34, 5.62, 26.16], [-2.8, 6.41, 26.21], [1.22, 3.28, 7.55], [-0.11, 4.09, 8.13], [4.2, 5.04, 8.04], [2.37, 2.9, 8.94], [-0.05, 1.14, 9.84], [0.07, 4.37, 9.91], [-7.21, 5.67, 9.76], [-10.08, 5.71, 10.19], [2.73, 4.43, 10.13], [-8.64, 6.97, 9.97], [-0.01, 2.7, 10.97], [-9.83, 5.73, 11.98], [-7.32, 5.71, 11.83], [-8.53, 7.13, 12.0], [2.85, 4.28, 12.0], [-7.29, 8.55, 12.1], [1.58, 2.84, 12.1], [5.62, 5.7, 13.01], [2.85, 4.11, 13.9], [-8.55, 7.29, 13.9], [1.42, 2.85, 14.01], [-7.12, 8.55, 14.01], [0.0, 1.59, 14.12], [0.0, 4.11, 14.12], [-8.55, 5.7, 15.02], [-6.96, 8.55, 15.91], [1.26, 2.85, 15.91], [0.0, 4.28, 16.02], [0.0, 1.42, 16.02], [-10.14, 5.7, 16.14], [-6.96, 5.7, 16.14], [2.85, 2.85, 17.03], [0.0, 1.26, 17.93], [0.0, 4.44, 17.93], [-7.12, 5.7, 18.04], [-9.98, 5.7, 18.04], [2.85, 4.44, 18.15], [-8.55, 6.96, 18.15], [0.0, 2.85, 19.05], [-9.81, 5.7, 19.94], [-7.29, 5.7, 19.94], [-8.55, 7.12, 20.06], [2.85, 4.28, 20.06], [-7.29, 8.55, 20.17], [1.59, 2.85, 20.17], [-5.69, 11.39, 21.11], [2.86, 4.11, 21.95], [-8.55, 7.27, 21.97], [1.44, 2.84, 22.11], [-7.14, 8.55, 22.05], [0.02, 1.59, 22.23], [-0.0, 4.09, 22.2], [-8.52, 5.69, 23.16], [-6.98, 8.47, 23.99], [1.31, 2.89, 24.02], [-0.05, 4.3, 24.13], [0.01, 1.38, 24.17], [-10.07, 5.65, 24.31], [-6.91, 5.69, 24.19], [2.91, 2.99, 25.21], [0.11, 4.55, 26.04], [1.68, 5.44, 25.93], [0.18, 1.43, 26.0], [-4.48, 3.28, 7.55], [-5.81, 4.09, 8.13], [-1.5, 5.04, 8.04], [-3.33, 2.9, 8.94], [-0.05, 6.84, 9.84], [-5.63, 4.37, 9.91], [4.19, 5.67, 9.76], [1.32, 5.71, 10.19], [-2.97, 4.43, 10.13], [2.76, 6.97, 9.97], [-0.01, 8.4, 10.97], [1.57, 5.73, 11.98], [4.08, 5.71, 11.83], [-2.83, 1.43, 12.0], [-2.85, 4.28, 12.0], [-1.59, 2.85, 12.1], [-4.12, 2.84, 12.1], [-0.08, 5.7, 13.01], [-2.85, 4.11, 13.9], [-2.85, 1.59, 13.9], [-4.28, 2.85, 14.01], [-1.42, 2.85, 14.01], [0.0, 7.29, 14.12], [-5.7, 4.11, 14.12], [2.85, 5.7, 15.02], [-1.26, 2.85, 15.91], [-4.44, 2.85, 15.91], [-5.7, 4.28, 16.02], [0.0, 7.12, 16.02], [1.26, 5.7, 16.14], [4.44, 5.7, 16.14], [-2.85, 2.85, 17.03], [0.0, 6.96, 17.93], [-5.7, 4.44, 17.93], [4.28, 5.7, 18.04], [1.42, 5.7, 18.04], [-2.85, 4.44, 18.15], [2.85, 6.96, 18.15], [0.0, 8.55, 19.05], [1.59, 5.7, 19.94], [4.11, 5.7, 19.94], [2.85, 7.12, 20.06], [-2.85, 4.28, 20.06], [-1.59, 2.85, 20.17], [-4.11, 2.85, 20.17], [-0.0, 5.64, 21.05], [-2.85, 4.12, 21.97], [-2.84, 1.6, 21.96], [-4.27, 2.88, 22.06], [-1.41, 2.84, 22.08], [0.01, 7.31, 22.07], [-5.71, 4.11, 22.23], [2.98, 5.69, 23.04], [-1.29, 2.86, 24.04], [-4.44, 2.79, 23.94], [-5.76, 4.24, 24.24], [0.03, 7.06, 23.86], [1.32, 5.7, 24.16], [4.52, 5.66, 24.13], [-2.84, 2.44, 25.03], [-5.45, 4.26, 26.06], [-4.36, 5.64, 26.2], [2.08, 7.06, 26.31], [-0.39, 7.7, 48.48], [2.25, 6.92, 47.88], [0.36, 5.02, 45.91], [-0.41, 7.68, 44.04], [2.23, 6.9, 43.05], [-0.4, 7.7, 41.08], [2.24, 6.92, 40.09], [0.35, 5.02, 38.24], [-0.41, 7.68, 36.4], [2.23, 6.9, 35.4], [-0.4, 7.7, 33.43], [2.29, 6.89, 32.42], [0.26, 5.04, 30.77], [-0.46, 7.51, 29.03], [2.18, 7.23, 28.2], [-9.51, 5.42, 48.48], [-6.87, 4.64, 47.88], [-3.06, 8.44, 45.91], [-9.53, 5.4, 44.04], [-6.89, 4.62, 43.05], [-9.52, 5.42, 41.08], [-6.88, 4.64, 40.09], [-3.07, 8.44, 38.24], [-9.53, 5.4, 36.4], [-6.89, 4.62, 35.4], [-9.52, 5.42, 33.43], [-6.91, 4.64, 32.46], [-3.09, 8.35, 30.53], [-9.28, 5.27, 28.6], [-6.58, 4.26, 27.66], [-4.95, 6.56, 48.48], [-2.31, 5.78, 47.88], [-4.2, 3.88, 45.91], [-4.97, 6.54, 44.04], [-2.33, 5.76, 43.05], [-4.96, 6.56, 41.08], [-2.32, 5.78, 40.09], [-4.21, 3.88, 38.24], [-4.97, 6.54, 36.4], [-2.33, 5.76, 35.4], [-4.96, 6.56, 33.43], [-2.35, 5.78, 32.51], [-4.31, 3.92, 30.67], [-5.04, 6.47, 28.76], [-1.32, 5.57, 27.11], [-1.53, 3.14, 48.48], [1.11, 2.36, 47.88], [-0.78, 0.46, 45.91], [-1.55, 3.12, 44.04], [1.09, 2.34, 43.05], [-1.54, 3.14, 41.08], [1.1, 2.36, 40.09], [-0.79, 0.46, 38.24], [-1.55, 3.12, 36.4], [1.09, 2.34, 35.4], [-1.54, 3.14, 33.43], [1.14, 2.35, 32.42], [-0.58, 0.53, 30.45], [-1.67, 3.31, 29.06], [0.31, 2.88, 27.19], [3.03, 4.28, 48.48], [-5.73, 9.2, 47.88], [-7.62, 7.3, 45.91], [3.01, 4.26, 44.04], [-5.75, 9.18, 43.05], [3.02, 4.28, 41.08], [-5.74, 9.2, 40.09], [-7.63, 7.3, 38.24], [3.01, 4.26, 36.4], [-5.75, 9.18, 35.4], [3.02, 4.28, 33.43], [-5.76, 9.21, 32.36], [-7.63, 7.19, 30.51], [2.94, 3.88, 27.84], [-5.6, 9.02, 27.7]], "largest_force_eV_per_A": 0.074}, "notes_on_the_results": {"warnings": ["ZnAl₂O₄'s bare levels, and so the dipole, are those of its partly filled plane, and may be far from a real surface's. So may the line-up, where the crystals hardly bond.", "The joined cell has rearranged, moving an atom of O in ZnAl₂O₄ by 2.7 Å and an atom of Mg in CaMg₂Bi₂ by 1.2 Å, and another search could end elsewhere.", "Alone, the slab of ZnAl₂O₄ has rearranged, moving an atom of O by 2.9 Å. Its bare levels are that slab's, and the work is measured against it.", "The comparison with measurements had no search of the whole zone, and took every spin–orbit shift from r²SCAN, so it doesn't test how the edges of CaMg₂Bi₂ are found here."], "why_null": "Values of bare_ionisation_energy_eV, bare_electron_affinity_eV, work_of_separation_J_per_m2, interface_dipole_eV, other_endings, valence_offset_eV, conduction_offset_eV, shortest_distance_across_A, alignment and bonding that aren't known to be sound are left out."}, "run_times": ["structure search with the learned potential PET-MAD and D3 (264 atoms): 1,388 s on 16 vCPUs (AMD EPYC).", "r²SCAN+rVV10 potentials and edges of a bulk crystal in our DFT code, 2 runs (5 to 14 atoms): 5 to 7 s each on 16 vCPUs (AMD EPYC).", "HSE06 band edges of a bulk crystal in our DFT code, 2 runs (5 to 14 atoms): 9 to 15 s each on 16 vCPUs (AMD EPYC).", "r²SCAN+rVV10 relaxation of a slab in our DFT code, 5 runs (75 to 264 atoms): 122 to 1,942 s each on 16 vCPUs (Intel Xeon).", "r²SCAN+rVV10 single point of a slab in our DFT code, 5 runs (75 to 264 atoms): 114 to 585 s each on 16 vCPUs (AMD EPYC, Intel Xeon).", "HSE06 band edges of ZnAl₂O₄, at listed points and over the zone, in our DFT code (14 atoms): 14 s on 16 vCPUs (Intel Xeon).", "HSE06 band edges of CaMg₂Bi₂, at listed points and over the zone, in our DFT code (5 atoms): 13 s on 16 vCPUs (AMD EPYC).", "HSE06 band edges of CaMg₂Bi₂ over the zone, without and with spin–orbit coupling, each started from r²SCAN, in our DFT code (5 atoms): 109 s on 16 vCPUs (Intel Xeon)."]}